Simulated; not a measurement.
{"series": "Wet etching by HF₂⁻, with 1 further water molecule: SiF₃ bound to SiH₃ through a bridge", "what_changes": "the bridge", "about": "These values are gathered from the members' own records, and the series may have further members that aren't given here. A pair of members is compared in the methods that have both. The methods disagree on it if two put it in opposite orders, each by more than any stated margin, and it's otherwise too close to tell if one is within that margin. Signs are counted likewise. A percentage is null where the mean size is within the margin. Agreement between methods doesn't show that they're right.", "quantities": [{"quantity": "the free-energy barrier at 25 °C, in kJ/mol, as the largest rise from the separate reactants, their complex or an intermediate", "methods_and_checks": ["Each cluster is a free molecule, whose name gives the bond that breaks after a dash, or as atoms 1 and 2 of its SMILES, and one step's rate isn't a film's etch rate. The functionals' values are def2-TZVPD single points by PySCF 2.15.1, in SMD water unless another continuum is named, on B3LYP-D4's structures, which a learned potential proposed, and with B3LYP-D4's vibrations. Any CCSD(T) is Psi4 1.11's DLPNO, with MP2's correction to the basis limit and ωB97M-V's solvation. The separate reactants are the cluster alone, and the etchant with its waters, each at 1 mol/L but for water, which is pure. Every method's barrier is along the path whose top is the lowest found by ωB97M-V, though it may start from a minimum beside that path, and every method's highest free energy is on that same path, which needn't be the lowest by the other methods. These calculations missed their check against measurements. ωB97M-V's barriers are 13 kJ/mol (17%) off on average for molecules in water, and order 49 of 53 clearly different pairs rightly, but its differences are about as far off as the measured ones are large. Against films' etch rates it's 27 kJ/mol (30%) off for Si, Ge and their compounds, and 44 (54%) too low for metals' oxides. It orders only 24 of 35 clear pairs of films rightly, and wrongly makes nitride faster than silica in dilute HF, and Ge slower than Si in H₂O₂.", "The continuum alone hydrates a small ion too weakly, so with few waters the separate reactants lie too high, by tens of kJ/mol where there are none, and the levels above them are too low. The barrier can still be much higher, with so little water to carry a proton or hydrate the group that leaves."], "members": [{"member": "SiF₃–OSiH₃", "note": "Associative.", "ωB97M-V": 27.8, "PBE0-D3(BJ)": 32.6, "r²SCAN-D4": 26.2, "LC-ωPBE-D3(BJ)": 32.3, "CCSD(T)": 31.6, "ωB97M-V in C-PCM": 32.2}, {"member": "SiF₃–NHSiH₃", "note": "Associative. Its record lists a doubt.", "ωB97M-V": 34.6, "PBE0-D3(BJ)": 31.7, "r²SCAN-D4": 28.2, "LC-ωPBE-D3(BJ)": 30.5, "CCSD(T)": 37.8, "ωB97M-V in C-PCM": 36.7}, {"member": "SiF₃–N(SiH₃)₂", "note": "Associative.", "ωB97M-V": 45.9, "PBE0-D3(BJ)": 50.6, "r²SCAN-D4": 43.9, "LC-ωPBE-D3(BJ)": 49.4, "CCSD(T)": 49.4, "ωB97M-V in C-PCM": 47.8}], "agreement": {"margin": 4.0, "all methods": {"on_each_member's_sign": {"agree": 3, "disagree": 0}, "on_each_pair's_order": {"agree": 2, "disagree": 0, "too_close_to_tell": 1}}, "PBE0-D3(BJ) against ωB97M-V": {"on_each_member's_sign": {"agree": 3, "disagree": 0}, "on_each_pair's_order": {"agree": 2, "disagree": 0, "too_close_to_tell": 1}, "mean_difference": 2.2, "mean_absolute_difference_as_percent_of_the_mean_size": 11.4, "mean_absolute_difference_in_changes_between_members_as_percent_of_their_mean_size": 42.5}, "r²SCAN-D4 against ωB97M-V": {"on_each_member's_sign": {"agree": 3, "disagree": 0}, "on_each_pair's_order": {"agree": 2, "disagree": 0, "too_close_to_tell": 1}, "mean_difference": -3.33, "mean_absolute_difference_as_percent_of_the_mean_size": 9.2, "mean_absolute_difference_in_changes_between_members_as_percent_of_their_mean_size": 26.5}, "LC-ωPBE-D3(BJ) against ωB97M-V": {"on_each_member's_sign": {"agree": 3, "disagree": 0}, "on_each_pair's_order": {"agree": 2, "disagree": 0, "too_close_to_tell": 1}, "mean_difference": 1.3, "mean_absolute_difference_as_percent_of_the_mean_size": 11.2, "mean_absolute_difference_in_changes_between_members_as_percent_of_their_mean_size": 47.5}, "CCSD(T) against ωB97M-V": {"on_each_member's_sign": {"agree": 3, "disagree": 0}, "on_each_pair's_order": {"agree": 3, "disagree": 0}, "mean_difference": 3.5, "mean_absolute_difference_as_percent_of_the_mean_size": 9.7, "mean_absolute_difference_in_changes_between_members_as_percent_of_their_mean_size": 3.3}, "ωB97M-V in C-PCM against ωB97M-V": {"on_each_member's_sign": {"agree": 3, "disagree": 0}, "on_each_pair's_order": {"agree": 3, "disagree": 0}, "mean_difference": 2.8, "mean_absolute_difference_as_percent_of_the_mean_size": 7.8, "mean_absolute_difference_in_changes_between_members_as_percent_of_their_mean_size": 13.8}}}, {"quantity": "the path's highest free energy above the separate reactants at 25 °C, in kJ/mol", "methods_and_checks": ["Each cluster is a free molecule, whose name gives the bond that breaks after a dash, or as atoms 1 and 2 of its SMILES, and one step's rate isn't a film's etch rate. The functionals' values are def2-TZVPD single points by PySCF 2.15.1, in SMD water unless another continuum is named, on B3LYP-D4's structures, which a learned potential proposed, and with B3LYP-D4's vibrations. Any CCSD(T) is Psi4 1.11's DLPNO, with MP2's correction to the basis limit and ωB97M-V's solvation. The separate reactants are the cluster alone, and the etchant with its waters, each at 1 mol/L but for water, which is pure. Every method's barrier is along the path whose top is the lowest found by ωB97M-V, though it may start from a minimum beside that path, and every method's highest free energy is on that same path, which needn't be the lowest by the other methods. These calculations missed their check against measurements. ωB97M-V's barriers are 13 kJ/mol (17%) off on average for molecules in water, and order 49 of 53 clearly different pairs rightly, but its differences are about as far off as the measured ones are large. Against films' etch rates it's 27 kJ/mol (30%) off for Si, Ge and their compounds, and 44 (54%) too low for metals' oxides. It orders only 24 of 35 clear pairs of films rightly, and wrongly makes nitride faster than silica in dilute HF, and Ge slower than Si in H₂O₂.", "The continuum alone hydrates a small ion too weakly, so with few waters the separate reactants lie too high, by tens of kJ/mol where there are none, and the levels above them are too low. The barrier can still be much higher, with so little water to carry a proton or hydrate the group that leaves."], "members": [{"member": "SiF₃–OSiH₃", "ωB97M-V": 27.3, "PBE0-D3(BJ)": 31.2, "r²SCAN-D4": 24.3, "LC-ωPBE-D3(BJ)": 31.9, "CCSD(T)": 30.6, "ωB97M-V in C-PCM": 32.2}, {"member": "SiF₃–NHSiH₃", "ωB97M-V": 24.0, "PBE0-D3(BJ)": 24.6, "r²SCAN-D4": 19.9, "LC-ωPBE-D3(BJ)": 27.2, "CCSD(T)": 26.4, "ωB97M-V in C-PCM": 26.8}, {"member": "SiF₃–N(SiH₃)₂", "ωB97M-V": 34.4, "PBE0-D3(BJ)": 41.5, "r²SCAN-D4": 33.2, "LC-ωPBE-D3(BJ)": 41.3, "CCSD(T)": 40.7, "ωB97M-V in C-PCM": 35.4}], "agreement": {"margin": 4.0, "all methods": {"on_each_member's_sign": {"agree": 3, "disagree": 0}, "on_each_pair's_order": {"agree": 1, "disagree": 0, "too_close_to_tell": 2}}, "PBE0-D3(BJ) against ωB97M-V": {"on_each_member's_sign": {"agree": 3, "disagree": 0}, "on_each_pair's_order": {"agree": 2, "disagree": 0, "too_close_to_tell": 1}, "mean_difference": 3.87, "mean_absolute_difference_as_percent_of_the_mean_size": 13.5, "mean_absolute_difference_in_changes_between_members_as_percent_of_their_mean_size": 62.5}, "r²SCAN-D4 against ωB97M-V": {"on_each_member's_sign": {"agree": 3, "disagree": 0}, "on_each_pair's_order": {"agree": 2, "disagree": 0, "too_close_to_tell": 1}, "mean_difference": -2.77, "mean_absolute_difference_as_percent_of_the_mean_size": 9.7, "mean_absolute_difference_in_changes_between_members_as_percent_of_their_mean_size": 27.9}, "LC-ωPBE-D3(BJ) against ωB97M-V": {"on_each_member's_sign": {"agree": 3, "disagree": 0}, "on_each_pair's_order": {"agree": 2, "disagree": 0, "too_close_to_tell": 1}, "mean_difference": 4.9, "mean_absolute_difference_as_percent_of_the_mean_size": 17.2, "mean_absolute_difference_in_changes_between_members_as_percent_of_their_mean_size": 35.6}, "CCSD(T) against ωB97M-V": {"on_each_member's_sign": {"agree": 3, "disagree": 0}, "on_each_pair's_order": {"agree": 2, "disagree": 0, "too_close_to_tell": 1}, "mean_difference": 4.0, "mean_absolute_difference_as_percent_of_the_mean_size": 14.0, "mean_absolute_difference_in_changes_between_members_as_percent_of_their_mean_size": 37.5}, "ωB97M-V in C-PCM against ωB97M-V": {"on_each_member's_sign": {"agree": 3, "disagree": 0}, "on_each_pair's_order": {"agree": 1, "disagree": 0, "too_close_to_tell": 2}, "mean_difference": 2.9, "mean_absolute_difference_as_percent_of_the_mean_size": 10.2, "mean_absolute_difference_in_changes_between_members_as_percent_of_their_mean_size": 37.5}}}]}